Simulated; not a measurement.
{"step": "SiBrI3* → SiI3* + Br*", "face": "HfSi(210)", "method": "r²SCAN+rVV10 single points in two plane-wave PAW programs, our DFT code and VASP 6.6.1 (at 600 eV, mostly on its GW or hard potentials, with real-space projectors and from a rough start in RPBE), on a saddle and the minima on its two sides, as rev-vdW-DF2 made them from a learned potential's path. They share the slab of 48 atoms, the k-mesh and the smearing. Both values are without spin, so that they can be compared. rev-vdW-DF2 found no moment at the saddle, though r²SCAN may have a lower, magnetic state. The minima needn't be the lowest states of the reactants and products, and a star marks what is adsorbed. This tests the programs, and says nothing of the functional's own error.", "bonded": {"before": "Br to 2 Hf; Si to 1 Si; I to 2 Hf (×2); I to 1 Hf", "top": "Br to 2 Hf; Si to 1 Si; I to 2 Hf (×2); I to 1 Hf", "after": "Br to 1 Hf; Si to 1 Si; I to 2 Hf (×2); I to 1 Hf"}, "top_above_the_minimum_before_it_eV": {"our DFT code": -0.002, "VASP": -0.002, "difference": "0.000 eV, of values near zero"}, "top_above_the_minimum_after_it_eV": {"our DFT code": 0.262, "VASP": 0.264, "difference": "0.002 eV, 0.8% of their mean size"}, "run_times": ["r²SCAN+rVV10 single point on a slab in our DFT code, with a search for lower electronic states, 3 runs (53 atoms): 139 to 375 s each on 16 vCPUs (AMD EPYC, Intel Xeon)."]}